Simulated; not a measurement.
{"series": "Reactions with N2H4 in the gas: protolysis, by its H–NH2NH, at a precursor's Cp", "what_changes": "the precursor, which may be a fragment of one or the product of its earlier exchanges, and may never have been made", "about": "These values are gathered from the members' own records, and the series may have further members that aren't given here. A pair of members is compared in the methods that have both. The methods disagree on it if two put it in opposite orders, each by more than any stated margin, and it's otherwise too close to tell if one is within that margin. Signs are counted likewise. A percentage is null where the mean size is within the margin. Agreement between methods doesn't show that they're right.", "quantities": [{"quantity": "the reaction's enthalpy at 298 K, in kJ/mol", "methods_and_checks": ["Single points in def2-TZVPD in PySCF, on ωB97X-D3(BJ) structures (or in a few cases ωB97X-V's) that the learned potential OrbMol-v2 proposed, with harmonic thermal terms. Each is one reaction of free molecules in the gas, which was listed by rule, and the pair may react faster in another way. Against measurements on small molecules, ωB97M-V missed three of our five marks. Its reaction enthalpies are off by 7 kJ/mol on average (8%) in 27 cases with no transition metal, which passed, and by 20 (24%) in 14 with one, which missed. Its 16 rates of abstraction are off threefold on average, which passed. Its 12 other rates are off twentyfold, and their changes between like cases by 106%, which missed. The worst are its only two of transition metals: Ti(NMe2)4 with NH3 is ten million times too slow, for no known reason, and Fe(CO)4 with H2, which changes spin, 20,000 times too fast. Its 20 activation energies are off by 7 kJ/mol (42%), which missed. In that order CCSD(T), which lacks that Ti case, is off by 6%, 16%, elevenfold, eightfold and 21%. Four more cases have no calculated rate. Nearly all the rates are of silanes and germanes, and none is of Mo, W, Ru, Rh or Ir, nor of an exchange between centres, a silylation, an addition to an oxo or a transfer of O."], "members": [{"member": "CoCp(CO)2 + N2H4 → Co(NH2NH)(CO)2 + CpH (Cp is cyclopentadienyl, C5H5)", "note": "Its own record has doubts.", "ωB97M-V": 111.9, "PW6B95-D3(BJ)": 112.8, "PBE0-D3(BJ)": 108.4, "r²SCAN-D4": 100.9}, {"member": "CoCp2 + N2H4 → Co(NH2NH)Cp + CpH (Cp is cyclopentadienyl, C5H5)", "ωB97M-V": 97.4, "PW6B95-D3(BJ)": 102.5, "PBE0-D3(BJ)": 97.0, "r²SCAN-D4": 98.3}, {"member": "Cu(P(CH3)3)Cp + N2H4 → Cu(P(CH3)3)(NH2NH) + CpH (Cp is cyclopentadienyl, C5H5)", "ωB97M-V": 114.0, "PW6B95-D3(BJ)": 121.7, "PBE0-D3(BJ)": 114.2, "r²SCAN-D4": 114.4}, {"member": "Hf(N(CH3)2)3Cp + N2H4 → Hf(N(CH3)2)3(NH2NH) + CpH (Cp is cyclopentadienyl, C5H5)", "ωB97M-V": 55.3, "PW6B95-D3(BJ)": 63.3, "PBE0-D3(BJ)": 54.7, "r²SCAN-D4": 49.9}, {"member": "InCp + N2H4 → In(NH2NH) + CpH (Cp is cyclopentadienyl, C5H5)", "ωB97M-V": 109.8, "PW6B95-D3(BJ)": 119.6, "PBE0-D3(BJ)": 114.0, "r²SCAN-D4": 111.3}, {"member": "Ir(C2H4)2Cp + N2H4 → Ir(NH2NH)(C2H4)2 + CpH (Cp is cyclopentadienyl, C5H5)", "ωB97M-V": 138.4, "PW6B95-D3(BJ)": 134.7, "PBE0-D3(BJ)": 131.3, "r²SCAN-D4": 110.2}, {"member": "Ir(CH2CHCHCH2)Cp + N2H4 → Ir(CH2CHCHCH2)(NH2NH) + CpH (Cp is cyclopentadienyl, C5H5)", "ωB97M-V": 155.1, "PW6B95-D3(BJ)": 153.6, "PBE0-D3(BJ)": 151.2, "r²SCAN-D4": 133.2}, {"member": "Ir(cod)Cp + N2H4 → Ir(NH2NH)(cod) + CpH (cod is 1,5-cyclooctadiene, C8H12) (Cp is cyclopentadienyl, C5H5)", "ωB97M-V": 149.6, "PW6B95-D3(BJ)": 144.8, "PBE0-D3(BJ)": 143.9, "r²SCAN-D4": 125.4}, {"member": "IrCp(CO)2 + N2H4 → Ir(NH2NH)(CO)2 + CpH (Cp is cyclopentadienyl, C5H5)", "ωB97M-V": 94.3, "PW6B95-D3(BJ)": 91.5, "PBE0-D3(BJ)": 88.8, "r²SCAN-D4": 72.1}, {"member": "MgCp2 + N2H4 → Mg(NH2NH)Cp + CpH (Cp is cyclopentadienyl, C5H5)", "ωB97M-V": 80.0, "PW6B95-D3(BJ)": 87.2, "PBE0-D3(BJ)": 87.5, "r²SCAN-D4": 83.5}, {"member": "MnCp2 + N2H4 → Mn(NH2NH)Cp + CpH (Cp is cyclopentadienyl, C5H5) (MnCp2 as a sextet) (Mn(NH2NH)Cp as a sextet)", "note": "Its own record has doubts.", "ωB97M-V": 82.5, "PW6B95-D3(BJ)": 86.2, "PBE0-D3(BJ)": 80.3, "r²SCAN-D4": 72.8}, {"member": "Mo(CH2CHCH2)Cp(CO)2 + N2H4 → Mo(CH2CHCH2)(NH2NH)(CO)2 + CpH (Cp is cyclopentadienyl, C5H5)", "ωB97M-V": 140.8, "PW6B95-D3(BJ)": 142.3, "PBE0-D3(BJ)": 134.4, "r²SCAN-D4": 116.2}, {"member": "MoCp(CO)2(NO) + N2H4 → Mo(NH2NH)(CO)2(NO) + CpH (Cp is cyclopentadienyl, C5H5)", "ωB97M-V": 136.2, "PW6B95-D3(BJ)": 134.1, "PBE0-D3(BJ)": 129.7, "r²SCAN-D4": 118.2}, {"member": "MoCp2Cl2 + N2H4 → Mo(NH2NH)CpCl2 + CpH (Cp is cyclopentadienyl, C5H5) (Mo(NH2NH)CpCl2 as a triplet)", "note": "Its own record has doubts.", "ωB97M-V": 26.3, "PW6B95-D3(BJ)": 40.4, "PBE0-D3(BJ)": 20.7, "r²SCAN-D4": 2.1}, {"member": "MoH2Cp2 + N2H4 → MoH2(NH2NH)Cp + CpH (Cp is cyclopentadienyl, C5H5)", "ωB97M-V": 141.6, "PW6B95-D3(BJ)": 150.1, "PBE0-D3(BJ)": 147.5, "r²SCAN-D4": 131.2}, {"member": "MoHCp(CO)3 + N2H4 → MoH(NH2NH)(CO)3 + CpH (Cp is cyclopentadienyl, C5H5)", "ωB97M-V": 159.3, "PW6B95-D3(BJ)": 154.8, "PBE0-D3(BJ)": 147.1, "r²SCAN-D4": 132.9}, {"member": "NbCp(CO)4 + N2H4 → Nb(NH2NH)(CO)4 + CpH (Cp is cyclopentadienyl, C5H5)", "ωB97M-V": 143.3, "PW6B95-D3(BJ)": 144.2, "PBE0-D3(BJ)": 137.3, "r²SCAN-D4": 121.5}, {"member": "NbH3Cp2 + N2H4 → NbH3(NH2NH)Cp + CpH (Cp is cyclopentadienyl, C5H5)", "ωB97M-V": 109.3, "PW6B95-D3(BJ)": 119.7, "PBE0-D3(BJ)": 116.4, "r²SCAN-D4": 99.2}, {"member": "Ni(CH2CHCH2)Cp + N2H4 → Ni(CH2CHCH2)(NH2NH) + CpH (Cp is cyclopentadienyl, C5H5)", "note": "Its own record has doubts.", "ωB97M-V": 81.4, "PW6B95-D3(BJ)": 83.5, "PBE0-D3(BJ)": 79.2, "r²SCAN-D4": 80.1}, {"member": "NiCp(NO) + N2H4 → Ni(NH2NH)(NO) + CpH (Cp is cyclopentadienyl, C5H5)", "note": "Its own record has doubts.", "ωB97M-V": 134.8, "PW6B95-D3(BJ)": 140.7, "PBE0-D3(BJ)": 135.2, "r²SCAN-D4": 148.1}, {"member": "NiCp2 + N2H4 → Ni(NH2NH)Cp + CpH (Cp is cyclopentadienyl, C5H5) (NiCp2 as a triplet)", "note": "Its own record has doubts.", "ωB97M-V": 104.9, "PW6B95-D3(BJ)": 110.4, "PBE0-D3(BJ)": 108.7, "r²SCAN-D4": 86.8}, {"member": "Pt(CH3)3Cp + N2H4 → Pt(NH2NH)(CH3)3 + CpH (Cp is cyclopentadienyl, C5H5)", "ωB97M-V": 138.6, "PW6B95-D3(BJ)": 138.2, "PBE0-D3(BJ)": 133.7, "r²SCAN-D4": 119.4}, {"member": "Rh(C2H4)2Cp + N2H4 → Rh(NH2NH)(C2H4)2 + CpH (Cp is cyclopentadienyl, C5H5)", "ωB97M-V": 129.5, "PW6B95-D3(BJ)": 128.2, "PBE0-D3(BJ)": 124.3, "r²SCAN-D4": 110.4}, {"member": "Rh(CH2CHCHCH2)Cp + N2H4 → Rh(CH2CHCHCH2)(NH2NH) + CpH (Cp is cyclopentadienyl, C5H5)", "ωB97M-V": 142.7, "PW6B95-D3(BJ)": 143.3, "PBE0-D3(BJ)": 140.2, "r²SCAN-D4": 129.0}, {"member": "Rh(cod)Cp + N2H4 → Rh(NH2NH)(cod) + CpH (cod is 1,5-cyclooctadiene, C8H12) (Cp is cyclopentadienyl, C5H5)", "ωB97M-V": 131.7, "PW6B95-D3(BJ)": 129.6, "PBE0-D3(BJ)": 128.0, "r²SCAN-D4": 115.7}, {"member": "RhCp(CO)2 + N2H4 → Rh(NH2NH)(CO)2 + CpH (Cp is cyclopentadienyl, C5H5)", "ωB97M-V": 93.4, "PW6B95-D3(BJ)": 93.1, "PBE0-D3(BJ)": 89.3, "r²SCAN-D4": 78.1}, {"member": "Ru(C2H5)Cp(CO)2 + N2H4 → Ru(NH2NH)(C2H5)(CO)2 + CpH (Cp is cyclopentadienyl, C5H5)", "note": "Its own record has doubts.", "ωB97M-V": 145.2, "PW6B95-D3(BJ)": 136.6, "PBE0-D3(BJ)": 132.0, "r²SCAN-D4": 115.6}, {"member": "Ru(CH3)Cp(CO)2 + N2H4 → Ru(NH2NH)(CH3)(CO)2 + CpH (Cp is cyclopentadienyl, C5H5)", "ωB97M-V": 147.7, "PW6B95-D3(BJ)": 140.8, "PBE0-D3(BJ)": 137.0, "r²SCAN-D4": 121.7}, {"member": "RuCp2 + N2H4 → Ru(NH2NH)Cp + CpH (Cp is cyclopentadienyl, C5H5)", "note": "Its own record has doubts.", "ωB97M-V": 233.7, "PW6B95-D3(BJ)": 235.0, "PBE0-D3(BJ)": 232.1, "r²SCAN-D4": 217.1}, {"member": "Sc(Me-amd)Cp2 + N2H4 → Sc(Me-amd)(NH2NH)Cp + CpH (Me-amd is N,N'-dimethylacetamidinate, C4H9N2) (Cp is cyclopentadienyl, C5H5)", "ωB97M-V": 62.8, "PW6B95-D3(BJ)": 70.3, "PBE0-D3(BJ)": 64.1, "r²SCAN-D4": 58.6}, {"member": "ScCp2Cl + N2H4 → Sc(NH2NH)CpCl + CpH (Cp is cyclopentadienyl, C5H5)", "ωB97M-V": 52.6, "PW6B95-D3(BJ)": 60.0, "PBE0-D3(BJ)": 54.2, "r²SCAN-D4": 47.5}, {"member": "ScCp3 + N2H4 → Sc(NH2NH)Cp2 + CpH (Cp is cyclopentadienyl, C5H5)", "ωB97M-V": -12.1, "PW6B95-D3(BJ)": 1.0, "PBE0-D3(BJ)": -10.9, "r²SCAN-D4": -18.2}, {"member": "TaCp(CO)4 + N2H4 → Ta(NH2NH)(CO)4 + CpH (Cp is cyclopentadienyl, C5H5)", "ωB97M-V": 129.5, "PW6B95-D3(BJ)": 131.2, "PBE0-D3(BJ)": 124.8, "r²SCAN-D4": 110.0}, {"member": "TaH3Cp2 + N2H4 → TaH3(NH2NH)Cp + CpH (Cp is cyclopentadienyl, C5H5)", "ωB97M-V": 86.4, "PW6B95-D3(BJ)": 99.2, "PBE0-D3(BJ)": 96.3, "r²SCAN-D4": 80.0}, {"member": "Ti(CH3)2Cp2 + N2H4 → Ti(NH2NH)(CH3)2Cp + CpH (Cp is cyclopentadienyl, C5H5)", "ωB97M-V": 33.3, "PW6B95-D3(BJ)": 43.0, "PBE0-D3(BJ)": 31.4, "r²SCAN-D4": 21.0}, {"member": "Ti(N(CH3)2)3Cp + N2H4 → Ti(N(CH3)2)3(NH2NH) + CpH (Cp is cyclopentadienyl, C5H5)", "note": "Its own record has doubts.", "ωB97M-V": 42.9, "PW6B95-D3(BJ)": 53.8, "PBE0-D3(BJ)": 42.4, "r²SCAN-D4": 39.0}, {"member": "TiCpCl3 + N2H4 → Ti(NH2NH)Cl3 + CpH (Cp is cyclopentadienyl, C5H5)", "ωB97M-V": 30.5, "PW6B95-D3(BJ)": 39.3, "PBE0-D3(BJ)": 32.0, "r²SCAN-D4": 21.9}, {"member": "WH2Cp2 + N2H4 → WH2(NH2NH)Cp + CpH (Cp is cyclopentadienyl, C5H5)", "ωB97M-V": 130.1, "PW6B95-D3(BJ)": 140.1, "PBE0-D3(BJ)": 137.7, "r²SCAN-D4": 121.2}, {"member": "YCp3 + N2H4 → Y(NH2NH)Cp2 + CpH (Cp is cyclopentadienyl, C5H5)", "ωB97M-V": 46.9, "PW6B95-D3(BJ)": 56.1, "PBE0-D3(BJ)": 46.1, "r²SCAN-D4": 39.3}], "agreement": {"margin": 4.0, "all methods": {"on_each_member's_sign": {"agree": 37, "disagree": 0, "too_close_to_tell": 2}, "on_each_pair's_order": {"agree": 621, "disagree": 27, "too_close_to_tell": 93}}, "PW6B95-D3(BJ) against ωB97M-V": {"on_each_member's_sign": {"agree": 38, "disagree": 0, "too_close_to_tell": 1}, "on_each_pair's_order": {"agree": 660, "disagree": 8, "too_close_to_tell": 73}, "mean_difference": 3.73, "mean_absolute_difference_as_percent_of_the_mean_size": 5.4, "mean_absolute_difference_in_changes_between_members_as_percent_of_their_mean_size": 13.0}, "PBE0-D3(BJ) against ωB97M-V": {"on_each_member's_sign": {"agree": 39, "disagree": 0}, "on_each_pair's_order": {"agree": 659, "disagree": 7, "too_close_to_tell": 75}, "mean_difference": -1.78, "mean_absolute_difference_as_percent_of_the_mean_size": 4.2, "mean_absolute_difference_in_changes_between_members_as_percent_of_their_mean_size": 11.3}, "r²SCAN-D4 against ωB97M-V": {"on_each_member's_sign": {"agree": 38, "disagree": 0, "too_close_to_tell": 1}, "on_each_pair's_order": {"agree": 634, "disagree": 23, "too_close_to_tell": 84}, "mean_difference": -12.7, "mean_absolute_difference_as_percent_of_the_mean_size": 12.9, "mean_absolute_difference_in_changes_between_members_as_percent_of_their_mean_size": 21.7}}}, {"quantity": "the enthalpy of the fastest path's highest saddle over the free reactants at 298 K, in kJ/mol", "methods_and_checks": ["Single points in def2-TZVPD in PySCF, on ωB97X-D3(BJ) structures (or in a few cases ωB97X-V's) that the learned potential OrbMol-v2 proposed, with harmonic thermal terms. Each is one reaction of free molecules in the gas, which was listed by rule, and the pair may react faster in another way. Against measurements on small molecules, ωB97M-V missed three of our five marks. Its reaction enthalpies are off by 7 kJ/mol on average (8%) in 27 cases with no transition metal, which passed, and by 20 (24%) in 14 with one, which missed. Its 16 rates of abstraction are off threefold on average, which passed. Its 12 other rates are off twentyfold, and their changes between like cases by 106%, which missed. The worst are its only two of transition metals: Ti(NMe2)4 with NH3 is ten million times too slow, for no known reason, and Fe(CO)4 with H2, which changes spin, 20,000 times too fast. Its 20 activation energies are off by 7 kJ/mol (42%), which missed. In that order CCSD(T), which lacks that Ti case, is off by 6%, 16%, elevenfold, eightfold and 21%. Four more cases have no calculated rate. Nearly all the rates are of silanes and germanes, and none is of Mo, W, Ru, Rh or Ir, nor of an exchange between centres, a silylation, an addition to an oxo or a transfer of O."], "members": [{"member": "CoCp(CO)2 + N2H4 → Co(NH2NH)(CO)2 + CpH (Cp is cyclopentadienyl, C5H5)", "note": "Its own record has doubts.", "ωB97M-V": 156.8, "PW6B95-D3(BJ)": 154.6, "PBE0-D3(BJ)": 132.9, "r²SCAN-D4": 128.3}, {"member": "CoCp2 + N2H4 → Co(NH2NH)Cp + CpH (Cp is cyclopentadienyl, C5H5)", "ωB97M-V": 121.4, "PW6B95-D3(BJ)": 127.1, "PBE0-D3(BJ)": 104.6, "r²SCAN-D4": 87.2}, {"member": "Cu(P(CH3)3)Cp + N2H4 → Cu(P(CH3)3)(NH2NH) + CpH (Cp is cyclopentadienyl, C5H5)", "ωB97M-V": 95.5, "PW6B95-D3(BJ)": 95.5, "PBE0-D3(BJ)": 80.2, "r²SCAN-D4": 75.2}, {"member": "Hf(N(CH3)2)3Cp + N2H4 → Hf(N(CH3)2)3(NH2NH) + CpH (Cp is cyclopentadienyl, C5H5)", "ωB97M-V": 82.0, "PW6B95-D3(BJ)": 81.9, "PBE0-D3(BJ)": 68.2, "r²SCAN-D4": 56.6}, {"member": "InCp + N2H4 → In(NH2NH) + CpH (Cp is cyclopentadienyl, C5H5)", "ωB97M-V": 107.6, "PW6B95-D3(BJ)": 111.6, "PBE0-D3(BJ)": 92.3, "r²SCAN-D4": 82.9}, {"member": "Ir(C2H4)2Cp + N2H4 → Ir(NH2NH)(C2H4)2 + CpH (Cp is cyclopentadienyl, C5H5)", "ωB97M-V": 148.7, "PW6B95-D3(BJ)": 143.6, "PBE0-D3(BJ)": 130.0, "r²SCAN-D4": 101.4}, {"member": "Ir(CH2CHCHCH2)Cp + N2H4 → Ir(CH2CHCHCH2)(NH2NH) + CpH (Cp is cyclopentadienyl, C5H5)", "ωB97M-V": 144.0, "PW6B95-D3(BJ)": 145.7, "PBE0-D3(BJ)": 122.7, "r²SCAN-D4": 102.3}, {"member": "Ir(cod)Cp + N2H4 → Ir(NH2NH)(cod) + CpH (cod is 1,5-cyclooctadiene, C8H12) (Cp is cyclopentadienyl, C5H5)", "ωB97M-V": 136.5, "PW6B95-D3(BJ)": 129.5, "PBE0-D3(BJ)": 114.6, "r²SCAN-D4": 86.0}, {"member": "IrCp(CO)2 + N2H4 → Ir(NH2NH)(CO)2 + CpH (Cp is cyclopentadienyl, C5H5)", "ωB97M-V": 116.1, "PW6B95-D3(BJ)": 114.7, "PBE0-D3(BJ)": 97.3, "r²SCAN-D4": 76.0}, {"member": "MgCp2 + N2H4 → Mg(NH2NH)Cp + CpH (Cp is cyclopentadienyl, C5H5)", "ωB97M-V": 67.5, "PW6B95-D3(BJ)": 68.5, "PBE0-D3(BJ)": 59.6, "r²SCAN-D4": 49.5}, {"member": "MnCp2 + N2H4 → Mn(NH2NH)Cp + CpH (Cp is cyclopentadienyl, C5H5) (MnCp2 as a sextet) (Mn(NH2NH)Cp as a sextet)", "note": "Its own record has doubts.", "ωB97M-V": 71.5, "PW6B95-D3(BJ)": 74.1, "PBE0-D3(BJ)": 57.0, "r²SCAN-D4": 44.1}, {"member": "Mo(CH2CHCH2)Cp(CO)2 + N2H4 → Mo(CH2CHCH2)(NH2NH)(CO)2 + CpH (Cp is cyclopentadienyl, C5H5)", "ωB97M-V": 146.9, "PW6B95-D3(BJ)": 141.2, "PBE0-D3(BJ)": 128.1, "r²SCAN-D4": 107.2}, {"member": "MoCp(CO)2(NO) + N2H4 → Mo(NH2NH)(CO)2(NO) + CpH (Cp is cyclopentadienyl, C5H5)", "ωB97M-V": 123.2, "PW6B95-D3(BJ)": 117.2, "PBE0-D3(BJ)": 99.9, "r²SCAN-D4": 85.7}, {"member": "MoCp2Cl2 + N2H4 → Mo(NH2NH)CpCl2 + CpH (Cp is cyclopentadienyl, C5H5) (Mo(NH2NH)CpCl2 as a triplet)", "note": "Its own record has doubts.", "ωB97M-V": 92.4, "PW6B95-D3(BJ)": 92.3, "PBE0-D3(BJ)": 72.9, "r²SCAN-D4": 52.6}, {"member": "MoH2Cp2 + N2H4 → MoH2(NH2NH)Cp + CpH (Cp is cyclopentadienyl, C5H5)", "ωB97M-V": 159.9, "PW6B95-D3(BJ)": 161.3, "PBE0-D3(BJ)": 147.6, "r²SCAN-D4": 128.9}, {"member": "MoHCp(CO)3 + N2H4 → MoH(NH2NH)(CO)3 + CpH (Cp is cyclopentadienyl, C5H5)", "ωB97M-V": 142.1, "PW6B95-D3(BJ)": 134.8, "PBE0-D3(BJ)": 113.4, "r²SCAN-D4": 92.7}, {"member": "NbCp(CO)4 + N2H4 → Nb(NH2NH)(CO)4 + CpH (Cp is cyclopentadienyl, C5H5)", "ωB97M-V": 140.2, "PW6B95-D3(BJ)": 134.0, "PBE0-D3(BJ)": 114.7, "r²SCAN-D4": 95.7}, {"member": "NbH3Cp2 + N2H4 → NbH3(NH2NH)Cp + CpH (Cp is cyclopentadienyl, C5H5)", "ωB97M-V": 133.5, "PW6B95-D3(BJ)": 132.3, "PBE0-D3(BJ)": 118.2, "r²SCAN-D4": 99.6}, {"member": "Ni(CH2CHCH2)Cp + N2H4 → Ni(CH2CHCH2)(NH2NH) + CpH (Cp is cyclopentadienyl, C5H5)", "note": "Its own record has doubts.", "ωB97M-V": 107.4, "PW6B95-D3(BJ)": 110.0, "PBE0-D3(BJ)": 91.7, "r²SCAN-D4": 82.0}, {"member": "NiCp(NO) + N2H4 → Ni(NH2NH)(NO) + CpH (Cp is cyclopentadienyl, C5H5)", "note": "Its own record has doubts.", "ωB97M-V": 138.8, "PW6B95-D3(BJ)": 143.2, "PBE0-D3(BJ)": 120.5, "r²SCAN-D4": 115.4}, {"member": "NiCp2 + N2H4 → Ni(NH2NH)Cp + CpH (Cp is cyclopentadienyl, C5H5) (NiCp2 as a triplet)", "note": "Its own record has doubts.", "ωB97M-V": 132.5, "PW6B95-D3(BJ)": 138.4, "PBE0-D3(BJ)": 120.7, "r²SCAN-D4": 112.7}, {"member": "Pt(CH3)3Cp + N2H4 → Pt(NH2NH)(CH3)3 + CpH (Cp is cyclopentadienyl, C5H5)", "ωB97M-V": 93.1, "PW6B95-D3(BJ)": 94.2, "PBE0-D3(BJ)": 73.9, "r²SCAN-D4": 54.1}, {"member": "Rh(C2H4)2Cp + N2H4 → Rh(NH2NH)(C2H4)2 + CpH (Cp is cyclopentadienyl, C5H5)", "ωB97M-V": 141.9, "PW6B95-D3(BJ)": 138.2, "PBE0-D3(BJ)": 124.7, "r²SCAN-D4": 101.0}, {"member": "Rh(CH2CHCHCH2)Cp + N2H4 → Rh(CH2CHCHCH2)(NH2NH) + CpH (Cp is cyclopentadienyl, C5H5)", "ωB97M-V": 142.5, "PW6B95-D3(BJ)": 144.6, "PBE0-D3(BJ)": 124.8, "r²SCAN-D4": 105.7}, {"member": "Rh(cod)Cp + N2H4 → Rh(NH2NH)(cod) + CpH (cod is 1,5-cyclooctadiene, C8H12) (Cp is cyclopentadienyl, C5H5)", "ωB97M-V": 133.3, "PW6B95-D3(BJ)": 129.5, "PBE0-D3(BJ)": 115.3, "r²SCAN-D4": 92.1}, {"member": "RhCp(CO)2 + N2H4 → Rh(NH2NH)(CO)2 + CpH (Cp is cyclopentadienyl, C5H5)", "ωB97M-V": 126.2, "PW6B95-D3(BJ)": 128.8, "PBE0-D3(BJ)": 113.8, "r²SCAN-D4": 95.7}, {"member": "Ru(C2H5)Cp(CO)2 + N2H4 → Ru(NH2NH)(C2H5)(CO)2 + CpH (Cp is cyclopentadienyl, C5H5)", "note": "Its own record has doubts.", "ωB97M-V": 109.1, "PW6B95-D3(BJ)": 106.4, "PBE0-D3(BJ)": 86.5, "r²SCAN-D4": 64.2}, {"member": "Ru(CH3)Cp(CO)2 + N2H4 → Ru(NH2NH)(CH3)(CO)2 + CpH (Cp is cyclopentadienyl, C5H5)", "ωB97M-V": 106.7, "PW6B95-D3(BJ)": 104.5, "PBE0-D3(BJ)": 85.0, "r²SCAN-D4": 63.6}, {"member": "RuCp2 + N2H4 → Ru(NH2NH)Cp + CpH (Cp is cyclopentadienyl, C5H5)", "note": "Its own record has doubts.", "ωB97M-V": 195.7, "PW6B95-D3(BJ)": 196.7, "PBE0-D3(BJ)": 175.2, "r²SCAN-D4": 154.5}, {"member": "Sc(Me-amd)Cp2 + N2H4 → Sc(Me-amd)(NH2NH)Cp + CpH (Me-amd is N,N'-dimethylacetamidinate, C4H9N2) (Cp is cyclopentadienyl, C5H5)", "ωB97M-V": 92.1, "PW6B95-D3(BJ)": 93.3, "PBE0-D3(BJ)": 81.9, "r²SCAN-D4": 69.2}, {"member": "ScCp2Cl + N2H4 → Sc(NH2NH)CpCl + CpH (Cp is cyclopentadienyl, C5H5)", "ωB97M-V": 49.7, "PW6B95-D3(BJ)": 53.5, "PBE0-D3(BJ)": 36.7, "r²SCAN-D4": 23.0}, {"member": "ScCp3 + N2H4 → Sc(NH2NH)Cp2 + CpH (Cp is cyclopentadienyl, C5H5)", "ωB97M-V": 4.8, "PW6B95-D3(BJ)": 13.2, "PBE0-D3(BJ)": -9.4, "r²SCAN-D4": -13.4}, {"member": "TaCp(CO)4 + N2H4 → Ta(NH2NH)(CO)4 + CpH (Cp is cyclopentadienyl, C5H5)", "ωB97M-V": 136.0, "PW6B95-D3(BJ)": 130.4, "PBE0-D3(BJ)": 111.1, "r²SCAN-D4": 92.3}, {"member": "TaH3Cp2 + N2H4 → TaH3(NH2NH)Cp + CpH (Cp is cyclopentadienyl, C5H5)", "ωB97M-V": 136.5, "PW6B95-D3(BJ)": 136.3, "PBE0-D3(BJ)": 125.5, "r²SCAN-D4": 107.5}, {"member": "Ti(CH3)2Cp2 + N2H4 → Ti(NH2NH)(CH3)2Cp + CpH (Cp is cyclopentadienyl, C5H5)", "ωB97M-V": 96.7, "PW6B95-D3(BJ)": 99.0, "PBE0-D3(BJ)": 71.6, "r²SCAN-D4": 58.3}, {"member": "Ti(N(CH3)2)3Cp + N2H4 → Ti(N(CH3)2)3(NH2NH) + CpH (Cp is cyclopentadienyl, C5H5)", "note": "Its own record has doubts.", "ωB97M-V": 85.7, "PW6B95-D3(BJ)": 88.0, "PBE0-D3(BJ)": 62.9, "r²SCAN-D4": 54.1}, {"member": "TiCpCl3 + N2H4 → Ti(NH2NH)Cl3 + CpH (Cp is cyclopentadienyl, C5H5)", "ωB97M-V": 95.2, "PW6B95-D3(BJ)": 92.8, "PBE0-D3(BJ)": 77.0, "r²SCAN-D4": 64.2}, {"member": "WH2Cp2 + N2H4 → WH2(NH2NH)Cp + CpH (Cp is cyclopentadienyl, C5H5)", "ωB97M-V": 155.2, "PW6B95-D3(BJ)": 157.8, "PBE0-D3(BJ)": 144.3, "r²SCAN-D4": 125.8}, {"member": "YCp3 + N2H4 → Y(NH2NH)Cp2 + CpH (Cp is cyclopentadienyl, C5H5)", "ωB97M-V": 50.3, "PW6B95-D3(BJ)": 52.1, "PBE0-D3(BJ)": 37.5, "r²SCAN-D4": 22.9}], "agreement": {"margin": 4.0, "all methods": {"on_each_member's_sign": {"agree": 38, "disagree": 1}, "on_each_pair's_order": {"agree": 610, "disagree": 32, "too_close_to_tell": 99}}, "PW6B95-D3(BJ) against ωB97M-V": {"on_each_member's_sign": {"agree": 39, "disagree": 0}, "on_each_pair's_order": {"agree": 652, "disagree": 1, "too_close_to_tell": 88}, "mean_difference": -0.113, "mean_absolute_difference_as_percent_of_the_mean_size": 2.7, "mean_absolute_difference_in_changes_between_members_as_percent_of_their_mean_size": 11.0}, "PBE0-D3(BJ) against ωB97M-V": {"on_each_member's_sign": {"agree": 38, "disagree": 1}, "on_each_pair's_order": {"agree": 645, "disagree": 5, "too_close_to_tell": 91}, "mean_difference": -17.7, "mean_absolute_difference_as_percent_of_the_mean_size": 15.3, "mean_absolute_difference_in_changes_between_members_as_percent_of_their_mean_size": 14.2}, "r²SCAN-D4 against ωB97M-V": {"on_each_member's_sign": {"agree": 38, "disagree": 1}, "on_each_pair's_order": {"agree": 620, "disagree": 24, "too_close_to_tell": 97}, "mean_difference": -33.8, "mean_absolute_difference_as_percent_of_the_mean_size": 29.2, "mean_absolute_difference_in_changes_between_members_as_percent_of_their_mean_size": 26.1}}}]}